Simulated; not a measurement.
{"series": "Adsorption of the methylaluminium chlorides on fluorinated bixbyite In₂O₃(111), with 3.4 bridging F per nm², beyond DFT", "what_changes": "the number of Cl", "about": "These values are gathered from the members' own records, and the series may have further members that aren't given here. A pair of members is compared in the methods that have both. The methods disagree on it if two put it in opposite orders, each by more than any stated margin, and it's otherwise too close to tell if one is within that margin. Signs are counted likewise. A percentage is null where the mean size is within the margin. Agreement between methods doesn't show that they're right.", "quantities": [{"quantity": "adsorption energy, in eV", "methods_and_checks": ["Plane-wave PAW DFT, with one adsorbate in a periodic slab's cell. A learned potential proposed the poses, r²SCAN+rVV10 relaxed the best, and the other functionals took its lowest structure, which they relaxed again on metals and left as it was elsewhere, so another form may be lower in them. Each value is for the lowest structure found in which the adsorbate stays whole, counted from the clean slab and the free adsorbate, and is negative for binding. A member that reacted in every start, or in effect in its lowest structure, is missing. Reactions weren't searched for and no barrier was calculated, so a member with no remark on a lower product may be only metastable too. Members can also differ in their cell, as each one's coverage shows, and unlike surfaces in their slab's thickness and in how fully they're ended. The methods beyond DFT are single points on r²SCAN+rVV10's structures. The RPA takes the whole slab and PBEsol's orbitals, and rSE adds renormalised single excitations. A CCSD(T)-corrected value is RPA+rSE's on the slab, or failing that r²SCAN+rVV10's, plus CCSD(T)'s difference from it on a capped cluster."], "members": [{"member": "AlMe3", "note": "0.6 per nm²; Al bonded to the surface's O at 1.84 Å; counted from the monomer, though its vapour can be largely dimers; the search also met a lower product of a reaction, at -2.34 eV in r²SCAN+rVV10; that product may have a partly filled band, so its energy may depend more than usual on the coverage; in r²SCAN+rVV10 its class is unchecked against measurements; its own record has a doubt; in RPA+rSE its class is unchecked against measurements", "RPA+rSE": -1.85, "RPA": -1.69, "r²SCAN+rVV10": -2.07, "rev-vdW-DF2": -1.62, "RPBE-D3": -1.41, "HSE06-D3": -2.09, "ωB97M-V": -2.06}, {"member": "AlMe2Cl", "note": "0.6 per nm²; Al bonded to the surface's O at 1.84 Å; counted from the monomer, though its vapour can be largely dimers; the search also met a lower product of a reaction, at -3.01 eV in r²SCAN+rVV10; in r²SCAN+rVV10 its class is unchecked against measurements; in RPA+rSE its class is unchecked against measurements", "RPA+rSE": -2.26, "RPA": -2.07, "r²SCAN+rVV10": -2.45, "rev-vdW-DF2": -2.03, "RPBE-D3": -1.82, "HSE06-D3": -2.5, "ωB97M-V": -2.45}, {"member": "AlCl3", "note": "0.6 per nm²; Al bonded to the surface's F at 1.71 Å, with 1 In–F bond of the slab opened; counted from the monomer, though its vapour can be largely dimers; in r²SCAN+rVV10 its class is unchecked against measurements; in RPA+rSE its class is unchecked against measurements", "RPA+rSE": -2.61, "RPA": -2.64, "r²SCAN+rVV10": -2.86, "rev-vdW-DF2": -2.4, "RPBE-D3": -2.15, "HSE06-D3": -2.98, "ωB97M-V": -2.83}], "agreement": {"margin": 0.05, "all methods": {"on_each_member's_sign": {"agree": 3, "disagree": 0}, "on_each_pair's_order": {"agree": 3, "disagree": 0}}, "RPA against RPA+rSE": {"on_each_member's_sign": {"agree": 3, "disagree": 0}, "on_each_pair's_order": {"agree": 3, "disagree": 0}, "mean_difference": 0.107, "mean_absolute_difference_as_percent_of_the_mean_size": 5.7, "mean_absolute_difference_in_changes_between_members_as_percent_of_their_mean_size": 28.9}, "r²SCAN+rVV10 against RPA+rSE": {"on_each_member's_sign": {"agree": 3, "disagree": 0}, "on_each_pair's_order": {"agree": 3, "disagree": 0}, "mean_difference": -0.22, "mean_absolute_difference_as_percent_of_the_mean_size": 9.8, "mean_absolute_difference_in_changes_between_members_as_percent_of_their_mean_size": 7.9}, "rev-vdW-DF2 against RPA+rSE": {"on_each_member's_sign": {"agree": 3, "disagree": 0}, "on_each_pair's_order": {"agree": 3, "disagree": 0}, "mean_difference": 0.223, "mean_absolute_difference_as_percent_of_the_mean_size": 10.0, "mean_absolute_difference_in_changes_between_members_as_percent_of_their_mean_size": 2.6}, "RPBE-D3 against RPA+rSE": {"on_each_member's_sign": {"agree": 3, "disagree": 0}, "on_each_pair's_order": {"agree": 3, "disagree": 0}, "mean_difference": 0.447, "mean_absolute_difference_as_percent_of_the_mean_size": 19.9, "mean_absolute_difference_in_changes_between_members_as_percent_of_their_mean_size": 2.6}, "HSE06-D3 against RPA+rSE": {"on_each_member's_sign": {"agree": 3, "disagree": 0}, "on_each_pair's_order": {"agree": 3, "disagree": 0}, "mean_difference": -0.283, "mean_absolute_difference_as_percent_of_the_mean_size": 12.6, "mean_absolute_difference_in_changes_between_members_as_percent_of_their_mean_size": 17.1}, "ωB97M-V against RPA+rSE": {"on_each_member's_sign": {"agree": 3, "disagree": 0}, "on_each_pair's_order": {"agree": 3, "disagree": 0}, "mean_difference": -0.207, "mean_absolute_difference_as_percent_of_the_mean_size": 9.2, "mean_absolute_difference_in_changes_between_members_as_percent_of_their_mean_size": 3.9}}}]}